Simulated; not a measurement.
{"formula": "Cs2KAt3", "space_group": "P-3m1", "property": "relaxed structure and formation energy", "method": {"name": "r²SCAN+rVV10", "program": "our DFT code", "known_error": "On compounds with a large volume per atom in our tests, it missed measured formation enthalpies by 0.06 eV per atom and volumes by 1.7% on average."}, "notes": ["A learned potential took the relaxation's first steps, and DFT finished it. No distortion of lower symmetry was looked for, except any that an order of spins or orbitals brings, so the crystal may be unstable against one.", "The values with spin–orbit coupling rest on a further run, with no atom moved. All the others leave it out. In our tests on six compounds, our DFT code and VASP differed by 0.01 eV per atom on average in the coupling's effect on the formation energy.", "The hull is built from a list of measured and predicted phases of these elements, in the same method. Most of those were relaxed by a learned potential and then loosely by DFT, which in a few left the potential's cell as it was.", "A label such as At1 counts that element's sites, in the structure's order.", "The formation energy is relative to bcc Cs, bcc K and solid At₂ (a calculated form, as the solid has never been made).", "Our list of phases has no other structure of this formula, so none was compared.", "Nearly all the compounds of At from which the hull is built are copies of like elements' compounds, so a missing competing phase is likelier than usual.", "Spin–orbit coupling, left out unless a result names it, is strong in At. In our r²SCAN tests it raised four astatides' formation energies by 0.2 eV per At atom, lowered KAtF₄'s by as much, and narrowed the astatides' gaps by up to 0.9 eV.", "Astatine has no stable isotope, so this crystal is radioactive.", "The gap in r²SCAN+rVV10 is typically 20 to 30% too narrow, by our tests.", "With spin–orbit coupling a gap in r²SCAN+rVV10 is usually too narrow, so it needn't be nearer the real one than the gap without."], "structure": {"cell": {"a": 5.352, "c": 13.331}, "sites": [["Cs", "2d", "1/3", "2/3", 0.3224], ["K", "1a", 0, 0, 0], ["At", "1b", 0, 0, 0.5], ["At", "2d", "1/3", "2/3", 0.8557]], "relaxed_in": "r²SCAN+rVV10", "before_relaxation": {"source": "a guess, made by putting other elements into another crystal's structure, with its cell estimated from like compounds, by learned potentials and a fit to DFT's volumes", "space_group": "P-3m1", "cell": {"a": 5.45, "c": 13.439}, "sites": [["Cs", "2d", "1/3", "2/3", 0.3217], ["K", "1a", 0, 0, 0], ["At", "1b", 0, 0, 0.5], ["At", "2d", "1/3", "2/3", 0.8634]]}}, "values": {"formation_energy_eV_per_atom": -1.539, "energy_above_hull_meV_per_atom": 33, "band_gap_eV": 3.58, "gap_is_direct": true, "least_direct_gap_eV": 3.58, "density_g_per_cm3": 4.69, "volume_Å3_per_atom": 55.11, "magnetic_order": "none", "formation_energy_with_spin_orbit_eV_per_atom": -1.429, "band_gap_with_spin_orbit_eV": 2.76, "least_direct_gap_with_spin_orbit_eV": 2.76, "dimensions_of_bonding": 3, "is_polar": false, "nearest_neighbours_Å": {"K–At": 3.64, "Cs–At": 3.89}, "neighbours": {"Cs": "6 At (3 at 3.89 and 3 at 3.90 Å) [CsAt₆ octahedron, angles 87 to 93°]", "K": "6 At at 3.64 Å [KAt₆ octahedron, angles 85 to 95°]", "At1": "6 Cs at 3.89 Å", "At2": "3 K at 3.64 Å and 3 Cs at 3.90 Å"}, "lowest_mixture_of_other_formulas": [{"formula": "CsAt", "space_group": "Pm-3m", "share_of_atoms": 0.667, "formation_energy_eV_per_atom": -1.614, "structure_is_by_analogy": true}, {"formula": "KAt", "space_group": "Fm-3m", "share_of_atoms": 0.333, "formation_energy_eV_per_atom": -1.491, "structure_is_by_analogy": true}], "energy_above_that_mixture_meV_per_atom": 33}, "notes_on_the_results": {"notes": ["The relaxed crystal is itself among the listed phases, one built by analogy with a form of Cs₂KI₃.", "No moments survive from a start with parallel spins.", "The band gap is direct, at Γ."]}, "run_times": {"relaxation_and_ground_state": ["The learned potential PET-MAD, first guess at the structure, which DFT may not use (6 atoms): 15 s on 4 vCPUs (Intel Xeon).", "Our DFT code, r²SCAN+rVV10 single point, 2 runs (6 atoms, 36 k-points): 17 s and 34 s (spin-polarised) on 4 vCPUs (Intel Xeon).", "Our DFT code, r²SCAN+rVV10 relaxation, unconverged (6 atoms, 36 k-points, 31 steps): 6.2 min on 4 vCPUs (Intel Xeon).", "Our DFT code, r²SCAN+rVV10 relaxation (6 atoms, 36 k-points, 2 steps): 20 s on 4 vCPUs (Intel Xeon).", "Our DFT code, r²SCAN+rVV10 relaxation (6 atoms, 144 k-points, 7 steps): 39 s on 16 vCPUs (Intel Xeon).", "Our DFT code, r²SCAN+rVV10 single point with band energies, 2 runs (6 atoms, 36 k-points): 15 s (bands at 3 k-points) and 30 s (bands at 51 k-points) on 4 vCPUs (Intel Xeon).", "Our DFT code, r²SCAN+rVV10+SOC single point with band energies, 2 runs (6 atoms, 36 k-points): 24 s (bands at 7 k-points) and 87 s (with a search for the band edges over many further k-points) on 16 vCPUs (Intel Xeon).", "Together these used 73 vCPU-minutes."]}}